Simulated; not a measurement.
{"subject": "Diffusion of H as an interstitial along the (113) twin boundary of TiSi2 (C54)", "series": ["Interstitials diffusing along the (113) twin boundary of TiSi2 (C54), in which the moving element changes", "Diffusion of H as an interstitial along grain boundaries of TiSi2 (C54), in which the boundary changes"], "method": "Plane-wave PAW r²SCAN in our DFT code, at a cutoff of 510 eV, with no spin–orbit coupling, zero-point energy, tunnelling or entropy. The periodic cell has 144 sites and one defect, 8.3 Å from its images. Its size is fixed, as are the atoms at its second boundary, 14.3 Å away. The perfect crystal's cell has 96 sites, and meshes that are about as dense. A learned potential proposed the defect's forms and the hops between them, some of several atoms at once, within about 4.5 Å of the boundary. An optimiser of ours then relaxed on r²SCAN's forces the forms that might be lowest, and the forms and saddles of the lowest routes, aiming at 0.03 eV/Å, on 5 k-points and with a Gaussian smearing of 0.25 eV. Those runs had no spin. Hops in which atoms pass from site to site in a ring round the cell, or that take an antisite about half its width from the rest of the defect, were left out. Each relaxed hop was traced from end to end, in steps that move no atom by more than about 0.7 Å, so a short one may have no points but its ends and its top. No frequencies were calculated. Each energy is a single point on 28 k-points, with a search for lower electronic states, extrapolated from a smearing of 0.15 eV. There the program solves a few k-points and interpolates to the rest, and the search's trials take a coarser mesh. The other methods are such single points on r²SCAN's deciding structures, on 28 k-points, scaled to their own volume of TiSi2: PBEsol (480 eV, lengths × 0.996) and RPBE (480 eV, lengths × 1.0114). Lengths, charges and moments are r²SCAN's. A route is a chain of hops that carries H on without end, at least partly along the named direction, and its migration barrier is its highest point over that defect's lowest form. Each migration barrier counts from the lowest state in its own cell, so where the boundary binds the mover it can have a higher one than the crystal and still carry more.", "known_errors": "In random cases without a gap, a second search, twice as hard and on another potential, changed the easiest direction's value by 0.03 eV on average (2% of the mean value), and by over 0.1 eV in 4 of 32, and the other direction's by 0.02 eV on average (1% of the mean value), and by over 0.1 eV in 3 of 32. In tests, mostly of metals' grain boundaries, a new search in a cell of about twice the area changed the easiest direction's value by 0.15 eV on average (8% of the mean value), and by over 0.1 eV in 7 of 12, and the other direction's by 0.13 eV on average (6% of the mean value), and by over 0.1 eV in 3 of 11. One ordered boundary or interface at 0 K isn't a real one, which is more disordered and has many routes.", "lab_check": "Too few measurements could be compared to pass or fail our migration barriers in conducting compounds. The mean error of r²SCAN was 1.56 eV for 3 loosely measured activation energies of guests in films of TiN (205% of their size, with all of ours too high). Such measurements disagree widely, and a film may have open gaps between its grains.", "clean_boundary": {"method": "r²SCAN", "crystal": "C54", "disorientation_deg": 68.98, "energy_J_m2": 1.369, "excess_volume_A": 0.21, "roomiest_hole_radius_A": 2.13, "roomiest_hole_radius_in_the_bulk_A": 1.74, "repeat_in_coincidence_cells": 1, "found_by": "A search of 7,218 trials on interatomic potentials, ranked by the learned PET-MAD, varied the grains' slide, the boundary's number of atoms and its repeat, at the crystal's composition. r²SCAN relaxed the lowest candidates, and this is the lowest of those that ended soundly, or the simplest that ties with it. Another form lies within 3% of its energy."}, "in_the_perfect_crystal": [{"defect": "H as an interstitial", "searched": {"PET-MAD": {"starts": 29, "forms": 3, "paths": 83}, "r²SCAN": {"forms": 1, "paths": 2, "further_tops_looked_at": 7}}, "forms": [{"form": "A", "H": {"neighbours_A": {"Si": [1.79, 1.83], "Ti": [1.82, 1.85]}, "next_atom_beyond_those_A": 2.47, "Voronoi_volume_A3": 8.0, "Bader_charge_e": -0.68}, "over_the_lowest_form_eV": {"r²SCAN": 0.0}}], "main_hops": [{"hop": 1, "between_forms": ["A", "A"], "atoms_that_move_A": [["H", 1.82]], "H_at_the_top": {"neighbours_A": {"Si": [1.63], "Ti": [1.76, 1.77]}, "next_atom_beyond_those_A": 2.23, "Voronoi_volume_A3": 8.4, "Bader_charge_e": -0.74}, "top_over_its_two_ends_eV": {"r²SCAN": [0.19, 0.19]}, "top_over_the_lowest_form_eV": {"r²SCAN": 0.19}}, {"hop": 2, "between_forms": ["A", "A"], "atoms_that_move_A": [["H", 2.91]], "H_at_the_top": {"neighbours_A": {"Si": [1.67, 1.67], "Ti": [1.79]}, "next_atom_beyond_those_A": 2.38, "Voronoi_volume_A3": 8.5, "Bader_charge_e": -0.86}, "top_over_its_two_ends_eV": {"r²SCAN": [0.39, 0.39]}, "top_over_the_lowest_form_eV": {"r²SCAN": 0.39}}], "lowest_route_in_any_direction": {"hops_in_a_repeat": 4, "repeat_A": 4.75, "highest_hop": 2, "migration_barrier_eV": {"r²SCAN": 0.39, "PBEsol": 0.44, "RPBE": 0.38}}}], "at_the_boundary": [{"defect": "H as an interstitial", "searched": {"PET-MAD": {"starts": 224, "forms": 80, "paths": 585}, "r²SCAN": {"forms": 11, "paths": 9, "further_tops_looked_at": 44}}, "forms": [{"form": "A", "H": {"height_A": 0.55, "neighbours_A": {"Si": [1.79], "Ti": [1.84, 1.97]}, "next_atom_beyond_those_A": 2.62, "Voronoi_volume_A3": 10.7, "Bader_charge_e": -0.62}, "over_the_lowest_form_eV": {"r²SCAN": 0.0}}, {"form": "B", "H": {"height_A": 0.44, "neighbours_A": {"Ti": [1.92, 1.92, 1.98]}, "next_atom_beyond_those_A": 2.37, "Voronoi_volume_A3": 10.2, "Bader_charge_e": -0.54}, "over_the_lowest_form_eV": {"r²SCAN": 0.05}}, {"form": "C", "H": {"height_A": 0.65, "neighbours_A": {"Ti": [1.85, 1.96, 1.98]}, "next_atom_beyond_those_A": 2.39, "Voronoi_volume_A3": 9.8, "Bader_charge_e": -0.55}, "over_the_lowest_form_eV": {"r²SCAN": 0.13}}, {"form": "D", "H": {"height_A": 0.43, "neighbours_A": {"Si": [1.76], "Ti": [1.89, 1.97]}, "next_atom_beyond_those_A": 2.35, "Voronoi_volume_A3": 10.3, "Bader_charge_e": -0.6}, "over_the_lowest_form_eV": {"r²SCAN": 0.2}}, {"form": "E", "H": {"height_A": 0.59, "neighbours_A": {"Si": [1.73, 1.8], "Ti": [1.9]}, "next_atom_beyond_those_A": 2.62, "Voronoi_volume_A3": 9.9, "Bader_charge_e": -0.61}, "over_the_lowest_form_eV": {"r²SCAN": 0.45}}, {"form": "F", "H": {"height_A": 0.65, "neighbours_A": {"Si": [1.72, 1.86], "Ti": [1.91]}, "next_atom_beyond_those_A": 2.59, "Voronoi_volume_A3": 10.3, "Bader_charge_e": -0.61}, "over_the_lowest_form_eV": {"r²SCAN": 0.47}}, {"form": "G", "H": {"height_A": 0.75, "neighbours_A": {"Si": [1.74, 1.78], "Ti": [1.83, 1.86]}, "next_atom_beyond_those_A": 2.44, "Voronoi_volume_A3": 8.5, "Bader_charge_e": -0.76}, "over_the_lowest_form_eV": {"r²SCAN": 0.8}}], "main_hops": [{"hop": 1, "between_forms": ["A", "B"], "atoms_that_move_A": [["H", 0.96]], "H_at_the_top": {"height_A": 0.52, "neighbours_A": {"Ti": [1.85, 1.91]}, "next_atom_beyond_those_A": 2.17, "Voronoi_volume_A3": 10.5, "Bader_charge_e": -0.53}, "top_over_its_two_ends_eV": {"r²SCAN": [0.09, 0.04]}, "top_over_the_lowest_form_eV": {"r²SCAN": 0.09}}, {"hop": 2, "between_forms": ["A", "D"], "atoms_that_move_A": [["H", 0.95]], "H_at_the_top": {"height_A": 0.51, "neighbours_A": {"Si": [1.73], "Ti": [2.0, 2.17]}, "next_atom_beyond_those_A": 2.42, "Voronoi_volume_A3": 10.6, "Bader_charge_e": -0.6}, "top_over_its_two_ends_eV": {"r²SCAN": [0.23, 0.03]}, "top_over_the_lowest_form_eV": {"r²SCAN": 0.23}}, {"hop": 3, "between_forms": ["F", "E"], "atoms_that_move_A": [["H", 0.67]], "H_at_the_top": {"height_A": 0.64, "neighbours_A": {"Si": [1.72, 1.83], "Ti": [2.19, 2.26]}, "next_atom_beyond_those_A": 2.72, "Voronoi_volume_A3": 10.1, "Bader_charge_e": -0.57}, "top_over_its_two_ends_eV": {"r²SCAN": [0.02, 0.04]}, "top_over_the_lowest_form_eV": {"r²SCAN": 0.49}}, {"hop": 4, "between_forms": ["C", "F"], "atoms_that_move_A": [["H", 2.52]], "H_at_the_top": {"height_A": 0.05, "neighbours_A": {"Si": [1.63], "Ti": [1.86]}, "next_atom_beyond_those_A": 2.14, "Voronoi_volume_A3": 10.8, "Bader_charge_e": -0.63}, "top_over_its_two_ends_eV": {"r²SCAN": [0.45, 0.11]}, "top_over_the_lowest_form_eV": {"r²SCAN": 0.58}}, {"hop": 5, "between_forms": ["A", "G"], "atoms_that_move_A": [["H", 2.14]], "H_at_the_top": {"height_A": 0.59, "neighbours_A": {"Si": [1.7, 1.73], "Ti": [1.8]}, "next_atom_beyond_those_A": 2.24, "Voronoi_volume_A3": 8.9, "Bader_charge_e": -0.78}, "top_over_its_two_ends_eV": {"r²SCAN": [0.88, 0.07]}, "top_over_the_lowest_form_eV": {"r²SCAN": 0.88}}, {"hop": 6, "between_forms": ["B", "G"], "atoms_that_move_A": [["H", 1.95]], "H_at_the_top": {"height_A": 0.66, "neighbours_A": {"Si": [1.7], "Ti": [1.75, 1.77]}, "next_atom_beyond_those_A": 2.14, "Voronoi_volume_A3": 8.8, "Bader_charge_e": -0.74}, "top_over_its_two_ends_eV": {"r²SCAN": [0.85, 0.09]}, "top_over_the_lowest_form_eV": {"r²SCAN": 0.89}}, {"hop": 7, "between_forms": ["E", "D"], "atoms_that_move_A": [["H", 3.51]], "H_at_the_top": {"height_A": 0.5, "neighbours_A": {"Si": [1.72, 1.93, 2.18], "Ti": [1.8]}, "next_atom_beyond_those_A": 2.57, "Voronoi_volume_A3": 9.4, "Bader_charge_e": -0.61}, "top_over_its_two_ends_eV": {"r²SCAN": [0.49, 0.74]}, "top_over_the_lowest_form_eV": {"r²SCAN": 0.94}}], "lowest_route_along_[1-10]": {"hops_in_a_repeat": 3, "repeat_A": {"[1-10]": 4.76, "normal to [1-10]": 0.0}, "highest_hop": 6, "migration_barrier_eV": {"r²SCAN": 0.89, "PBEsol": 0.9, "RPBE": 0.84}}, "lowest_route_along_the_normal_to_[1-10]": {"hops_in_a_repeat": 5, "repeat_A": {"[1-10]": 3.6, "normal to [1-10]": 7.52}, "highest_hop": 7, "migration_barrier_eV": {"r²SCAN": 0.94, "PBEsol": 0.9, "RPBE": 0.86}}}], "result": {"in the perfect crystal": {"migration_barrier_eV": {"r²SCAN": 0.39, "PBEsol": 0.44, "RPBE": 0.38}}, "along [1-10]": {"migration_barrier_eV": {"r²SCAN": 0.89, "PBEsol": 0.9, "RPBE": 0.84}}, "along the normal to [1-10]": {"migration_barrier_eV": {"r²SCAN": 0.94, "PBEsol": 0.9, "RPBE": 0.86}}, "segregation_energy_eV_negative_if_bound": {"r²SCAN": -0.6, "PBEsol": -0.59, "RPBE": -0.57}, "easiest_top_over_the_lowest_state_in_the_perfect_crystal_eV": {"r²SCAN": 0.29, "PBEsol": 0.3, "RPBE": 0.27}, "easiest_direction_less_the_perfect_crystal_eV": {"r²SCAN": 0.5, "PBEsol": 0.46, "RPBE": 0.46}, "agreement": "The methods agree on the sign. In r²SCAN, PBEsol and RPBE the migration barrier is higher along the boundary. They span 0.04 eV, or 8% of the largest.", "with_the_segregation_energy_counted": {"about": "That difference plus the segregation energy is the change in the activation energy of the flux that this defect carries, while it's dilute and in equilibrium with the perfect crystal. A strongly bound one soon fills its sites, and then gains less. Another defect may carry more.", "easiest_direction_less_the_perfect_crystal_eV": {"r²SCAN": -0.1, "PBEsol": -0.14, "RPBE": -0.11}, "agreement": "The methods agree on the sign. In r²SCAN, PBEsol and RPBE that flux has a lower activation energy along the boundary. They span 0.04 eV, or 29% of the largest."}, "second_code": "On the same structures and the relaxations' k-points, r²SCAN gives the easiest route a migration barrier of 0.90 eV in our DFT code and 0.90 eV in VASP, 0% apart.", "log10_rates": {"about": "The common logarithm of (kT/h) exp(−E/kT), per second, with that migration barrier as E. The prefactor is assumed, and entropies and correlation are left out, so it may be off by a few powers of ten. It's for a defect that is already there.", "at_100_C": {"easiest direction": {"r²SCAN": 0.9, "PBEsol": 0.7, "RPBE": 1.5, "spread": 0.8}, "perfect crystal": {"r²SCAN": 7.6, "PBEsol": 6.9, "RPBE": 7.8, "spread": 0.9}}, "at_400_C": {"easiest direction": {"r²SCAN": 6.5, "PBEsol": 6.4, "RPBE": 6.9, "spread": 0.5}, "perfect crystal": {"r²SCAN": 10.2, "PBEsol": 9.9, "RPBE": 10.3, "spread": 0.4}}}}, "structures": {"of": "H as an interstitial, at the boundary, relaxed in r²SCAN", "cell_A": [[9.5151, 0.0, 0.0], [3.6002, 7.5218, 0.0], [0.0, 0.0, 28.5201]], "boundary_at_z_A": 14.26, "symbols": "Si Si Si Ti Ti Si Si Ti Si Ti Si Si Si Ti Ti Si Si Ti Si Ti Si Si Si Si Ti Ti Si Si Si Si Ti Ti Si Si Si Si Ti Ti Si Si Si Si Ti Ti Si Si Si Si Ti Si Ti Si Si Si Ti Ti Si Si Si Si Ti Ti Si Si Si Si Ti Ti Si Si Si Si Ti Ti Si Si Si Si Ti Ti Si Si Si Si Si Si Ti Ti Si Si Si Si Ti Ti Si Si Si Si Ti Ti Si Si Si Si Ti Ti Si Si Si Si Ti Si Ti Si Si Si Ti Ti Si Si Si Si Ti Ti Si Si Si Si Ti Ti Si Si Si Si Ti Ti Si Si Si Si Ti Ti Si Si H", "lowest_form_A": [[0.09, 6.03, 0.62], [2.33, 2.71, 0.8], [2.41, 7.12, 0.99], [-0.02, 3.61, 1.32], [1.09, 0.76, 1.96], [1.09, 3.11, 26.73], [-0.12, 5.99, 26.88], [3.6, 1.86, 27.32], [1.19, 0.91, 28.02], [2.4, 4.92, 28.02], [4.85, 6.03, 0.62], [7.09, 2.71, 0.8], [7.17, 7.12, 0.99], [4.74, 3.61, 1.32], [5.85, 0.76, 1.96], [5.85, 3.11, 26.73], [4.64, 5.99, 26.88], [8.36, 1.86, 27.32], [5.94, 0.91, 28.02], [7.16, 4.92, 28.02], [2.35, 4.87, 2.13], [3.52, 1.89, 2.76], [0.03, 5.92, 3.02], [1.17, 3.07, 3.51], [2.38, 7.05, 3.67], [3.53, 4.16, 4.3], [1.12, 0.72, 4.5], [1.17, 5.32, 5.13], [3.57, 1.81, 5.27], [3.59, 6.43, 5.84], [1.17, 2.95, 6.05], [2.34, 0.05, 6.63], [3.52, 4.11, 6.85], [-0.06, 1.2, 7.42], [1.21, 5.22, 7.62], [2.39, 2.31, 8.18], [3.56, 6.37, 8.39], [-0.01, 3.45, 8.99], [2.32, 0.0, 9.18], [2.34, 4.62, 9.8], [0.02, 1.08, 9.94], [0.03, 5.72, 10.52], [2.34, 2.26, 10.71], [2.39, 6.82, 11.32], [0.0, 3.44, 11.54], [1.19, 0.46, 12.12], [2.48, 4.42, 12.45], [3.7, 1.53, 12.62], [-0.06, 5.63, 13.07], [2.37, 6.62, 13.76], [1.21, 2.6, 13.76], [3.52, 1.51, 14.89], [1.27, 4.82, 15.06], [1.18, 0.4, 15.24], [3.63, 3.91, 15.6], [2.53, 6.76, 16.22], [1.27, 2.66, 16.4], [0.09, 5.63, 17.03], [3.57, 1.6, 17.28], [2.43, 4.45, 17.78], [1.23, 0.47, 17.93], [0.08, 3.36, 18.57], [2.48, 6.8, 18.76], [2.44, 2.2, 19.39], [0.03, 5.71, 19.54], [0.01, 1.09, 20.11], [2.43, 4.57, 20.32], [1.26, 7.47, 20.9], [0.07, 3.41, 21.12], [3.66, 6.32, 21.69], [2.38, 2.31, 21.89], [1.2, 5.21, 22.44], [0.03, 1.15, 22.65], [3.6, 4.07, 23.26], [1.28, 7.52, 23.44], [1.25, 2.9, 24.07], [3.58, 6.44, 24.21], [3.56, 1.8, 24.78], [1.25, 5.25, 24.98], [1.2, 0.7, 25.59], [3.62, 4.06, 25.83], [2.4, 7.06, 26.37], [7.1, 4.87, 2.13], [8.28, 1.89, 2.76], [4.79, 5.92, 3.01], [5.93, 3.07, 3.51], [7.14, 7.05, 3.67], [8.28, 4.16, 4.3], [5.88, 0.72, 4.5], [5.92, 5.32, 5.12], [8.32, 1.81, 5.27], [8.35, 6.43, 5.84], [5.93, 2.95, 6.05], [7.1, 0.05, 6.63], [8.29, 4.11, 6.85], [4.7, 1.2, 7.42], [5.96, 5.22, 7.61], [7.15, 2.31, 8.18], [8.32, 6.37, 8.39], [4.75, 3.45, 8.99], [7.07, 0.0, 9.18], [7.1, 4.61, 9.76], [4.78, 1.08, 9.94], [4.79, 5.72, 10.52], [7.1, 2.27, 10.72], [7.15, 6.82, 11.33], [4.69, 3.45, 11.56], [5.94, 0.46, 12.12], [7.14, 4.44, 12.32], [8.47, 1.53, 12.62], [4.75, 5.64, 13.06], [7.08, 6.72, 13.76], [5.93, 2.62, 13.75], [8.27, 1.49, 14.88], [6.03, 4.82, 15.07], [5.95, 0.4, 15.25], [8.4, 3.9, 15.62], [7.29, 6.77, 16.22], [6.02, 2.66, 16.4], [4.85, 5.63, 17.03], [8.33, 1.6, 17.28], [7.2, 4.45, 17.79], [5.98, 0.47, 17.94], [4.83, 3.36, 18.57], [7.24, 6.81, 18.76], [7.19, 2.2, 19.39], [4.79, 5.71, 19.54], [4.77, 1.09, 20.11], [7.19, 4.57, 20.32], [6.01, 7.47, 20.9], [4.83, 3.41, 21.12], [8.42, 6.32, 21.69], [7.14, 2.31, 21.89], [5.96, 5.21, 22.44], [4.79, 1.15, 22.66], [8.36, 4.07, 23.26], [6.04, 7.52, 23.44], [6.0, 2.9, 24.07], [8.33, 6.44, 24.21], [8.31, 1.8, 24.78], [6.0, 5.25, 24.98], [5.96, 0.7, 25.59], [8.37, 4.06, 25.83], [7.16, 7.06, 26.37], [-1.25, 4.39, 13.71]], "top_of_the_easiest_route_A": [[0.09, 6.03, 0.62], [2.33, 2.71, 0.8], [2.41, 7.12, 0.99], [-0.02, 3.61, 1.32], [1.09, 0.76, 1.96], [1.09, 3.11, 26.73], [-0.12, 5.99, 26.88], [3.6, 1.86, 27.32], [1.19, 0.91, 28.02], [2.4, 4.92, 28.02], [4.85, 6.03, 0.62], [7.09, 2.71, 0.8], [7.17, 7.12, 0.99], [4.74, 3.61, 1.32], [5.85, 0.76, 1.96], [5.85, 3.11, 26.73], [4.64, 5.99, 26.88], [8.36, 1.86, 27.32], [5.94, 0.91, 28.02], [7.16, 4.92, 28.02], [2.35, 4.87, 2.13], [3.52, 1.89, 2.76], [0.04, 5.92, 3.01], [1.17, 3.07, 3.51], [2.38, 7.05, 3.67], [3.54, 4.16, 4.3], [1.13, 0.72, 4.49], [1.18, 5.32, 5.12], [3.58, 1.81, 5.27], [3.6, 6.43, 5.84], [1.18, 2.95, 6.05], [2.35, 0.05, 6.63], [3.54, 4.11, 6.85], [-0.05, 1.2, 7.42], [1.23, 5.21, 7.61], [2.41, 2.31, 8.17], [3.58, 6.36, 8.38], [0.01, 3.45, 8.99], [2.33, 0.0, 9.17], [2.36, 4.62, 9.79], [0.04, 1.08, 9.94], [0.06, 5.71, 10.52], [2.37, 2.26, 10.71], [2.41, 6.81, 11.32], [-0.03, 3.44, 11.55], [1.21, 0.45, 12.11], [2.62, 4.37, 12.38], [3.73, 1.52, 12.61], [-0.02, 5.7, 13.06], [2.45, 6.57, 13.76], [1.24, 2.58, 13.73], [3.54, 1.49, 14.88], [1.23, 4.81, 15.18], [1.19, 0.39, 15.26], [3.61, 3.92, 15.59], [2.5, 6.76, 16.23], [1.24, 2.63, 16.39], [0.02, 5.64, 17.07], [3.56, 1.6, 17.28], [2.43, 4.45, 17.77], [1.21, 0.47, 17.94], [0.06, 3.36, 18.57], [2.46, 6.8, 18.76], [2.42, 2.2, 19.39], [0.02, 5.71, 19.56], [-0.0, 1.09, 20.11], [2.41, 4.57, 20.31], [1.24, 7.47, 20.9], [0.06, 3.41, 21.12], [3.64, 6.32, 21.69], [2.37, 2.31, 21.89], [1.19, 5.21, 22.44], [0.02, 1.15, 22.66], [3.59, 4.07, 23.26], [1.27, 7.52, 23.45], [1.24, 2.9, 24.07], [3.57, 6.44, 24.21], [3.55, 1.8, 24.78], [1.24, 5.25, 24.98], [1.2, 0.7, 25.59], [3.61, 4.06, 25.83], [2.4, 7.06, 26.37], [7.11, 4.87, 2.13], [8.28, 1.89, 2.76], [4.8, 5.92, 3.01], [5.93, 3.07, 3.51], [7.14, 7.05, 3.67], [8.29, 4.16, 4.3], [5.89, 0.72, 4.49], [5.93, 5.32, 5.12], [8.34, 1.81, 5.27], [8.36, 6.42, 5.84], [5.94, 2.95, 6.05], [7.11, 0.05, 6.63], [8.3, 4.11, 6.85], [4.71, 1.2, 7.42], [5.99, 5.21, 7.62], [7.17, 2.31, 8.17], [8.34, 6.37, 8.38], [4.77, 3.45, 8.98], [7.1, -0.0, 9.18], [7.13, 4.62, 9.8], [4.79, 1.08, 9.93], [4.82, 5.72, 10.5], [7.13, 2.27, 10.7], [7.16, 6.82, 11.32], [4.79, 3.44, 11.55], [5.98, 0.48, 12.07], [7.27, 4.42, 12.46], [8.48, 1.52, 12.62], [4.78, 5.64, 13.03], [7.13, 6.63, 13.76], [5.97, 2.59, 13.76], [8.26, 1.48, 14.88], [6.02, 4.81, 15.05], [5.95, 0.39, 15.28], [8.36, 3.89, 15.63], [7.26, 6.76, 16.22], [6.01, 2.65, 16.4], [4.83, 5.62, 17.03], [8.31, 1.6, 17.28], [7.16, 4.45, 17.79], [5.96, 0.47, 17.95], [4.81, 3.36, 18.58], [7.22, 6.81, 18.77], [7.18, 2.2, 19.4], [4.77, 5.71, 19.54], [4.75, 1.09, 20.12], [7.17, 4.57, 20.32], [6.0, 7.47, 20.9], [4.81, 3.41, 21.12], [8.4, 6.32, 21.7], [7.13, 2.31, 21.89], [5.95, 5.21, 22.45], [4.78, 1.15, 22.66], [8.35, 4.07, 23.26], [6.03, 7.52, 23.44], [6.0, 2.9, 24.07], [8.33, 6.44, 24.21], [8.3, 1.8, 24.78], [6.0, 5.25, 24.98], [5.95, 0.7, 25.59], [8.37, 4.06, 25.83], [7.15, 7.06, 26.37], [0.87, 4.3, 13.6]]}, "run_times": ["search for forms and paths on the learned potential PET-MAD (145 atoms): 6,104 s on 16 vCPUs (AMD EPYC).", "r²SCAN relaxations of forms, paths and saddles in our DFT code, 40 runs (97 to 145 atoms): 69 to 5,219 s each on 8 vCPUs (AMD EPYC, Intel Xeon).", "search for forms and paths on the learned potential PET-MAD, 16 runs (97 to 145 atoms): 3 to 1,604 s each on 8 vCPUs (AMD EPYC, Intel Xeon).", "r²SCAN single point, with a search for lower electronic states, in our DFT code, 14 runs (145 atoms): 36 to 50 s each on one H100.", "PBEsol stresses of the perfect crystal, for its lattice, in our DFT code (6 atoms): 76 s on 16 vCPUs (AMD EPYC).", "PBEsol single point, with a search for lower electronic states, in our DFT code, 6 runs (144 to 145 atoms): 23 to 29 s each on one H100.", "RPBE stresses of the perfect crystal, for its lattice, in our DFT code (6 atoms): 59 s on 16 vCPUs (AMD EPYC).", "RPBE single point, with a search for lower electronic states, in our DFT code, 6 runs (144 to 145 atoms): 22 to 30 s each on one H100.", "r²SCAN single point, with a search for lower electronic states, in our DFT code (144 atoms): 801 s on 16 vCPUs (Intel Xeon).", "r²SCAN single point, with a search for lower electronic states, in our DFT code, 4 runs (96 to 97 atoms): 359 to 779 s each on 8 vCPUs (AMD EPYC, Intel Xeon).", "PBEsol single point, with a search for lower electronic states, in our DFT code, 3 runs (96 to 97 atoms): 237 to 788 s each on 8 vCPUs (AMD EPYC, AMD EPYC 9755, Intel Xeon).", "RPBE single point, with a search for lower electronic states, in our DFT code, 3 runs (96 to 97 atoms): 202 to 385 s each on 8 vCPUs (AMD EPYC, Intel Xeon)."]}